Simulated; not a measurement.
{"series": "Adsorption of SiMe3(OMe) on α-Al₂O₃(0001), beyond DFT", "what_changes": "how the surface is ended", "about": "These values are gathered from the members' own records, and the series may have further members that aren't given here. A pair of members is compared in the methods that have both. The methods disagree on it if two put it in opposite orders, each by more than any stated margin, and it's otherwise too close to tell if one is within that margin. Signs are counted likewise. A percentage is null where the mean size is within the margin. Agreement between methods doesn't show that they're right.", "quantities": [{"quantity": "adsorption energy, in eV", "methods_and_checks": ["Plane-wave PAW DFT, with one adsorbate in a periodic slab's cell. A learned potential proposed the poses, r²SCAN+rVV10 relaxed the best, and the other functionals took its lowest structure, which they relaxed again on metals and left as it was elsewhere, so another form may be lower in them. Each value is for the lowest structure found in which the adsorbate stays whole, counted from the clean slab and the free adsorbate, and is negative for binding. A member that reacted in every start, or in effect in its lowest structure, is missing. Reactions weren't searched for and no barrier was calculated, so a member with no remark on a lower product may be only metastable too. Members can also differ in their cell, as each one's coverage shows, and unlike surfaces in their slab's thickness and in how fully they're ended. The methods beyond DFT are single points on r²SCAN+rVV10's structures. The RPA takes the whole slab and PBEsol's orbitals, and rSE adds renormalised single excitations. A CCSD(T)-corrected value is RPA+rSE's on the slab, or failing that r²SCAN+rVV10's, plus CCSD(T)'s difference from it on a capped cluster."], "members": [{"member": "bare α-Al₂O₃(0001)", "note": "0.7 per nm²; O bonded to the surface's Al at 1.88 Å; the search also met a lower product of a reaction, at -2.09 eV in r²SCAN+rVV10; in r²SCAN+rVV10 its class is unchecked against measurements; in RPA+rSE its class is unchecked against measurements", "RPA+rSE": -1.92, "RPA": -1.75, "r²SCAN+rVV10": -2.0, "rev-vdW-DF2": -1.8, "RPBE-D3": -1.84, "HSE06-D3": -2.15, "ωB97M-V": -2.05}, {"member": "fluorinated α-Al₂O₃(0001), with 15.3 bridging F per nm²", "note": "0.7 per nm²; no bond to the surface; in r²SCAN+rVV10 its class is unchecked against measurements; in RPA+rSE its class is unchecked against measurements", "RPA+rSE": -0.35, "RPA": -0.26, "r²SCAN+rVV10": -0.42, "rev-vdW-DF2": -0.36, "RPBE-D3": -0.42, "HSE06-D3": -0.5, "ωB97M-V": -0.45}, {"member": "hydroxylated α-Al₂O₃(0001), with 15.3 bridging OH per nm²", "note": "0.7 per nm²; hydrogen-bonded; in r²SCAN+rVV10 its class is unchecked against measurements; in RPA+rSE its class is unchecked against measurements", "RPA+rSE": -0.68, "RPA": -0.5, "r²SCAN+rVV10": -0.74, "rev-vdW-DF2": -0.66, "RPBE-D3": -0.77, "HSE06-D3": -0.8, "ωB97M-V": -0.78}], "agreement": {"margin": 0.05, "all methods": {"on_each_member's_sign": {"agree": 3, "disagree": 0}, "on_each_pair's_order": {"agree": 3, "disagree": 0}}, "RPA against RPA+rSE": {"on_each_member's_sign": {"agree": 3, "disagree": 0}, "on_each_pair's_order": {"agree": 3, "disagree": 0}, "mean_difference": 0.147, "mean_absolute_difference_as_percent_of_the_mean_size": 14.9, "mean_absolute_difference_in_changes_between_members_as_percent_of_their_mean_size": 5.7}, "r²SCAN+rVV10 against RPA+rSE": {"on_each_member's_sign": {"agree": 3, "disagree": 0}, "on_each_pair's_order": {"agree": 3, "disagree": 0}, "mean_difference": -0.07, "mean_absolute_difference_as_percent_of_the_mean_size": 7.1, "mean_absolute_difference_in_changes_between_members_as_percent_of_their_mean_size": 1.3}, "rev-vdW-DF2 against RPA+rSE": {"on_each_member's_sign": {"agree": 3, "disagree": 0}, "on_each_pair's_order": {"agree": 3, "disagree": 0}, "mean_difference": 0.0433, "mean_absolute_difference_as_percent_of_the_mean_size": 5.1, "mean_absolute_difference_in_changes_between_members_as_percent_of_their_mean_size": 8.3}, "RPBE-D3 against RPA+rSE": {"on_each_member's_sign": {"agree": 3, "disagree": 0}, "on_each_pair's_order": {"agree": 3, "disagree": 0}, "mean_difference": -0.0267, "mean_absolute_difference_as_percent_of_the_mean_size": 8.1, "mean_absolute_difference_in_changes_between_members_as_percent_of_their_mean_size": 10.8}, "HSE06-D3 against RPA+rSE": {"on_each_member's_sign": {"agree": 3, "disagree": 0}, "on_each_pair's_order": {"agree": 3, "disagree": 0}, "mean_difference": -0.167, "mean_absolute_difference_as_percent_of_the_mean_size": 16.9, "mean_absolute_difference_in_changes_between_members_as_percent_of_their_mean_size": 7.0}, "ωB97M-V against RPA+rSE": {"on_each_member's_sign": {"agree": 3, "disagree": 0}, "on_each_pair's_order": {"agree": 3, "disagree": 0}, "mean_difference": -0.11, "mean_absolute_difference_as_percent_of_the_mean_size": 11.2, "mean_absolute_difference_in_changes_between_members_as_percent_of_their_mean_size": 1.9}}}]}